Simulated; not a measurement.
{"formula": "Ag6TaVSe8", "space_group": "P-4m2", "property": "Bader charges", "method": {"name": "r²SCAN+rVV10, with Bader's analysis of the density", "program": "our DFT code", "known_error": "In our tests on over 100 crystals, our DFT code's and VASP's mean charges of an element differed by 0.01 e in the median, and by about 0.3 e at most, in perchlorates, where our DFT code's match a calculation with all the electrons."}, "notes": ["A Bader charge is not an oxidation state: in a salt it's usually smaller, and in an alloy it also counts how the atoms share the space.", "Our own script averages the atoms' charges, and gives any maximum of the density on a bond between two like atoms of a non-metal or metalloid to those atoms.", "The values leave out spin–orbit coupling.", "The remaining notes are on the crystal's structure and ground state.", "r²SCAN+rVV10 puts Cu's and Ag's filled d levels too high, so such a compound's gap is typically 0.6 to 1.1 eV too narrow, and can close."], "values": {"mean_charges_e": {"Ag": 0.28, "Ta": 1.73, "V": 1.4, "Se": -0.6}, "mean_basin_volumes_Å3": {"Ag": 23.2, "Ta": 15.2, "V": 10.9, "Se": 34.9}}, "structure": {"cell": {"a": 8.651, "c": 6.121}, "sites": [["Ag", "1a", 0, 0, 0], ["Ag", "1b", 0.5, 0.5, 0], ["Ag", "4i", 0.2489, 0.2489, 0.5], ["Ta", "1c", 0.5, 0.5, 0.5], ["V", "1d", 0, 0, 0.5], ["Se", "4j", 0.2249, 0, 0.2743], ["Se", "4k", 0.2661, 0.5, 0.2669]], "relaxed_in": "r²SCAN+rVV10", "starting_structure": "a guess, made by putting other elements into another crystal's structure, and relaxing or resizing it with learned potentials"}, "ground_state": {"method": "r²SCAN+rVV10", "program": "our DFT code", "energy_above_hull_meV_per_atom": 44, "magnetic_order": "none"}, "notes_on_the_results": {"notes": ["The basins leave out 3% of the cell, where the density is under 0.001 electrons per bohr³."]}, "run_times": {"this_property": ["Our DFT code, r²SCAN+rVV10 single point with Bader charges (16 atoms, 90 k-points): 72 s on 4 vCPUs (AMD EPYC)."]}}